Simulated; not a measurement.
{"formula": "Ni7GaP2", "space_group": "I4/mmm", "property": "orbital make-up of the electronic states", "method": {"name": "r²SCAN, with Löwdin's projections of the states", "program": "our DFT code", "known_error": "In our tests on 61 crystals, our DFT code and VASP agreed within 0.05 eV on a centre and 1 point on a share nine times in ten, but another choice of orbitals often changes a share by 10 to 60% of itself, and typically moves a centre by 0.1 eV, or by 0.3 for an early metal's d and 0.7 for a metal's p."}, "notes": ["Our DFT code projects the states on free atoms' orbitals, made orthogonal by Löwdin's method, and our own script averages over energy, so counts and shares are approximate.", "A shell's centre is the mean energy of the middle 80% of its filled states, over all its element's atoms, and its marks are the means around their 10% and 90% points. Its count includes its share of the bonds, so a formally empty shell has one too.", "Energies are from the Fermi level, and states are counted down to −12 eV, or −17 for Ga 4s, Ga 4p and P 3p. A shell may have gaps between its marks, so its centre is a mean and needn't be a level. Weight in a distant band can pull a mark far out, and the centre too.", "Densities of states are of both spins, and are converged to about 5%, except beside narrow peaks and in dips. Those at the Fermi level are averaged over about 0.1 eV, so beside a steep edge they take in its tail.", "The rest of the states lies in shells that aren't named, such as most elements' outer s, or in no orbital, as between the atoms. Most metals' empty p shells aren't projected on, so their neighbours' counts and shares take in part of that weight."], "structure": {"cell": {"a": 3.606, "c": 17.544}, "sites": [["Ni", "2a", 0, 0, 0], ["Ni", "4d", 0, 0.5, 0.25], ["Ni", "8g", 0, 0.5, 0.1007], ["Ga", "2b", 0, 0, 0.5], ["P", "4e", 0, 0, 0.172]], "relaxed_in": "r²SCAN", "starting_structure": "a guess, made by putting other elements into another crystal's structure, and relaxing or resizing it with learned potentials"}, "values": {"filled_shells": {"Ni 3d": {"electrons_per_atom": 8.9, "centre_eV": -2.31, "lower_mark_eV": -4.3, "upper_mark_eV": -0.9}, "Ga 4s": {"electrons_per_atom": 1.3, "centre_eV": -7.77, "lower_mark_eV": -9.6, "upper_mark_eV": -3.5}, "Ga 4p": {"electrons_per_atom": 2.6, "centre_eV": -4.18, "lower_mark_eV": -7.4, "upper_mark_eV": -1.8}, "P 3p": {"electrons_per_atom": 3.9, "centre_eV": -5.86, "lower_mark_eV": -7.5, "upper_mark_eV": -2.3}}, "states_at_the_fermi_level_per_eV_per_atom": 0.49, "mean_states_per_eV_per_atom_in_ranges_from_the_fermi_level": {"−1.5 to 0 eV": 1.18, "−0.3 to 0 eV": 0.44, "0 to 0.3 eV": 0.52, "0 to 1.5 eV": 0.45}, "shares_at_the_fermi_level_percent": {"Ni 3d": 74, "P 3p": 14, "Ga 4p": 3, "Ga 4s": 1, "the rest": 8}, "states_at_the_fermi_level_per_eV_per_atom_of_its_element": {"Ni 3d": 0.52, "Ga 4s": 0.056, "Ga 4p": 0.15, "P 3p": 0.35}}, "ground_state": {"method": "r²SCAN", "program": "our DFT code", "energy_above_hull_meV_per_atom": 8, "magnetic_order": "none"}, "notes_on_the_results": {"notes": ["Within 1.5 eV of the Fermi level the density of states, per eV and atom and averaged over about 0.1 eV, is highest (2.28) at −1.25 eV. Within 1.5 eV of the Fermi level it is lowest (0.36) at the upper end of that range."]}, "run_times": {"this_property": ["Our DFT code, r²SCAN single point with density of states (10 atoms, 10×10×10 k-mesh, 19×19×19 k-mesh for the density of states): 30 s on 16 vCPUs (AMD EPYC)."]}}